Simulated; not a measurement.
{"formula": "Rb2Li3AlO4", "space_group": "Ibam", "property": "Bader charges", "method": {"name": "r²SCAN, with Bader's analysis of the density", "program": "our DFT code", "known_error": "In our tests on over 100 crystals, our DFT code's and VASP's mean charges of an element differed by 0.01 e in the median, and by about 0.3 e at most, in perchlorates, where our DFT code's match a calculation with all the electrons."}, "notes": ["A Bader charge is not an oxidation state: in a salt it's usually smaller, and in an alloy it also counts how the atoms share the space.", "Our own script averages the atoms' charges, and gives any maximum of the density on a bond between two like atoms of a non-metal or metalloid to those atoms.", "The remaining notes are on the crystal's structure and ground state.", "The gap in r²SCAN is typically 20 to 30% too narrow, by our tests."], "structure": {"cell": {"a": 4.848, "b": 9.602, "c": 11.352}, "sites": [["Rb", "8j", 0.2311, 0.1298, 0], ["Li", "4a", 0, 0, 0.25], ["Li", "8g", 0, 0.239, 0.25], ["Al", "4b", 0.5, 0, 0.25], ["O", "16k", 0.225, 0.3857, 0.1726]], "relaxed_in": "r²SCAN", "starting_structure": "a guess, made by putting other elements into another crystal's structure, and relaxing or resizing it with learned potentials"}, "values": {"mean_charges_e": {"Rb": 0.82, "Li": 0.87, "Al": 2.52, "O": -1.7}, "mean_basin_volumes_Å3": {"Rb": 23.4, "Li": 2.9, "Al": 3.5, "O": 18.3}}, "ground_state": {"method": "r²SCAN", "program": "our DFT code", "energy_above_hull_meV_per_atom": 0, "magnetic_order": "none"}, "run_times": {"this_property": ["Our DFT code, r²SCAN single point with Bader charges (20 atoms, 144 k-points): 13 s on 4 vCPUs (AMD EPYC)."]}}